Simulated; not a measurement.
{"material": "Fm-3m LiCl(100) on P6₃mc InN(10-10)", "family": "junctions of semiconductors and insulators", "design": {"substrate": "InN", "film": "LiCl", "fit": 1}, "method": "One abrupt interface between two stoichiometric slabs in vacuum, at 0 K, with the film strained to the substrate. Indices are on the axes of each space group's standard setting. Each crystal was relaxed beforehand in r²SCAN+rVV10 in VASP. The learned potential PET-MAD ranked its faces and endings, and with D3 chose the arrangement, and but for magnetic metals and some other magnets set the film's thinning and inner displacements and each slab's far face, which DFT holds as they are. r²SCAN+rVV10 in our DFT code (PAW, 480 eV, dipole correction) relaxed up to 6 Å on each side of the interface, and the same atoms of each slab alone, for up to three pairs of endings. The values are those of the pair with the highest work of separation less the cost of its two cuts, which is the potential's less what the bare slabs gain in DFT. Band edges are those of the unstrained bulk crystals in HSE06, plus any spin–orbit shift from r²SCAN in VASP, lined up by the atoms' potentials in each slab's middle, and followed to the interface along any field there.", "check_against_measurements": {"summary": "The valence offsets were compared with published measurements on 103 pairs, whatever face was measured, and the conduction offsets on 40, many of them derived from measured gaps. They were 0.91 and 0.93 eV off (root mean square). Half of the valence offsets were within 0.38 eV, but 19 missed by over 1 eV, and the worst by 3.9 eV. Sorted afterwards, those with a face that is said to be made neutral by a partly filled plane, or with a warning of a field, did no better than predicting no change, and those with a gap of over 6 eV were about 1.2 eV off. The work and the dipole are unchecked. About a fifth of the library was added after this comparison: most of its magnets, ordered alloys and semimetals, every crystal of over 24 atoms, and those with Pr, Nd or a noble gas.", "properties": {"valence offset": {"bar": "missed, with a mean error in a change of 0.92 eV, against a bar of 0.35 and 1.76 for predicting no change", "least_change_taken_as_resolved": "0.95 eV"}, "conduction offset": {"bar": "missed, with a mean error in a change of 0.70 eV, against a bar of 0.35 and 1.42 for predicting no change", "least_change_taken_as_resolved": "0.95 eV"}}}, "known_limit": "Our DFT code often warns that a k-mesh, which is shifted off Γ, lacks the crystal's symmetry. For 107 bulk crystals with that warning, the HSE06 gaps were within 0.1 eV of VASP's. Its effect on the slabs is untested.", "warnings": ["Nothing tests how far the two crystals would react in time, or whether this interface could be grown. Other faces, endings or oxygen contents can give very different values."], "caution": "Some of these results are doubtful; see the notes after them.", "substrate": {"formula": "InN", "space_group": "P6_3mc", "lattice_lengths_A": [3.54, 3.54, 5.723], "face": "(10-10)", "cells_in_the_ending": 1, "outer_planes_before_relaxing": "InN, InN at 1.0 Å", "on_the_relaxed_bare_face": "each element's outermost atom lies at a depth of 0.0 Å for N and 0.3 Å for In", "hse06_gap_eV": 0.68, "r2scan_rvv10_gap_without_spin_orbit_coupling_eV": 0.04, "spin_orbit_coupling_included": true, "bare_ionisation_energy_eV": 5.9, "bare_electron_affinity_eV": 5.21}, "film": {"formula": "LiCl", "space_group": "Fm-3m", "lattice_lengths_A": [5.083, 5.083, 5.083], "face": "(100)", "cells_in_the_ending": 1, "outer_planes_before_relaxing": "LiCl, LiCl at 2.5 Å", "on_the_relaxed_bare_face": "each element's outermost atom lies at a depth of 0.0 Å for Cl and 0.2 Å for Li", "note": "The lattice lengths are the unstrained crystal's, and the bare levels the strained film's.", "hse06_gap_eV": 7.89, "r2scan_rvv10_gap_without_spin_orbit_coupling_eV": 7.33, "spin_orbit_coupling_included": false, "bare_ionisation_energy_eV": 7.9, "bare_electron_affinity_eV": 0.0}, "fit": "5 cells of LiCl(100) on 3 of InN(10-10), with [011] along [1-210], in 60.8 Å² and 176 atoms; the film is strained by −1.5% and −4.5% in the plane and +2.3% along its normal", "values": {"valence_offset_eV": -2.33, "conduction_offset_eV": 4.88, "work_of_separation_J_per_m2": 0.85, "shortest_distance_across_A": 1.96, "interface_dipole_eV": -0.33, "alignment": "straddling (type I), with the lower conduction edge in InN and the higher valence edge in InN"}, "standard_errors": {}, "definitions": {"valence_offset_eV": "The film's valence edge less the substrate's.", "conduction_offset_eV": "The film's conduction edge less the substrate's.", "work_of_separation_J_per_m2": "The energy to part the interface into two relaxed slabs, with the film still strained.", "shortest_distance_across_A": "The shortest distance between an atom of the substrate and one of the film.", "interface_dipole_eV": "How far joining raises the film's levels against the substrate's, from where a common vacuum level puts them."}, "search": ["the learned potential PET-MAD, with D3's dispersion, relaxed 32 placings, and has a work of separation of 0.85 J/m² for this one", "InN ends, before relaxing and in one cell of its face, in InN, InN at 1.0 Å", "LiCl ends, before relaxing and in one cell of its face, in LiCl, LiCl at 2.5 Å"], "other_endings": [], "bonding": "shortest distance across 1.96 Å (Li–N, the film's atom first); contacts within 1.17 times their covalent radii and 0.7 Å of both atoms' shortest: Li–N 4.9 per nm² at 1.96–1.97 Å, Cl–In 3.3 per nm² at 2.51–2.57 Å", "structure": {"cell_A": [[3.54, 0.0, 0.0], [0.0, 17.169, 0.0], [0.0, 0.0, 57.6]], "symbols": "In N In N In N In N In N In N In N In N In N In N In N In N In N In N In N In N In N In N In N In N In N In N In N In N In N In N In N In N In N In N In N In N In N In N In N In N In N In N In N In N In N In N In N In N In N In N In N In N Li Cl Li Cl Li Cl Li Cl Li Cl Li Cl Li Cl Li Cl Li Cl Li Cl Li Cl Li Cl Li Cl Li Cl Li Cl Li Cl Li Cl Li Cl Li Cl Li Cl Li Cl Li Cl Li Cl Li Cl Li Cl Li Cl Li Cl Li Cl Li Cl Li Cl Li Cl Li Cl Li Cl Li Cl Li Cl Li Cl Li Cl Li Cl Li Cl Li Cl", "substrate_atoms": 96, "positions_from_the_learned_potential_A": [[1.77, 17.0, 7.18], [1.77, 3.54, 6.89], [3.54, 2.88, 7.82], [3.54, 0.72, 7.9], [3.54, 17.16, 10.0], [3.54, 3.56, 9.93], [1.77, 2.89, 10.95], [1.77, 0.71, 10.96], [1.77, 0.01, 13.01], [1.77, 3.57, 13.01], [0.0, 2.87, 14.03], [0.0, 0.7, 14.03], [3.54, 0.01, 16.07], [3.54, 3.57, 16.07], [1.77, 2.87, 17.1], [1.77, 0.7, 17.1], [1.77, 0.01, 19.14], [1.77, 3.57, 19.14], [0.0, 2.87, 20.16], [0.0, 0.7, 20.16], [3.54, 0.01, 22.21], [3.54, 3.57, 22.21], [1.77, 2.87, 23.23], [1.77, 0.7, 23.23], [1.77, 0.02, 25.28], [1.77, 3.57, 25.27], [3.54, 2.87, 26.27], [3.54, 0.71, 26.29], [3.53, 0.04, 28.37], [0.0, 3.55, 28.34], [1.77, 2.76, 29.27], [1.76, 0.67, 29.38], [1.77, 5.55, 7.18], [1.77, 9.26, 6.89], [3.54, 8.6, 7.82], [3.54, 6.45, 7.9], [3.54, 5.71, 10.0], [3.54, 9.28, 9.93], [1.77, 8.61, 10.95], [1.77, 6.44, 10.96], [1.77, 5.73, 13.01], [1.77, 9.29, 13.01], [0.0, 8.6, 14.03], [0.0, 6.43, 14.03], [3.54, 5.73, 16.07], [3.54, 9.29, 16.07], [1.77, 8.6, 17.1], [1.77, 6.43, 17.1], [1.77, 5.73, 19.14], [1.77, 9.29, 19.14], [0.0, 8.6, 20.16], [0.0, 6.43, 20.16], [3.54, 5.73, 22.21], [3.54, 9.29, 22.21], [1.77, 8.6, 23.23], [1.77, 6.43, 23.23], [1.77, 5.74, 25.28], [1.77, 9.3, 25.27], [3.54, 8.59, 26.23], [3.54, 6.43, 26.3], [3.53, 5.71, 28.38], [3.54, 9.34, 28.32], [1.77, 8.47, 29.05], [1.76, 6.43, 29.33], [1.77, 11.27, 7.18], [1.77, 14.98, 6.89], [3.54, 14.33, 7.82], [3.54, 12.17, 7.9], [3.54, 11.44, 10.0], [3.54, 15.0, 9.93], [1.77, 14.33, 10.95], [1.77, 12.16, 10.96], [1.77, 11.46, 13.01], [1.77, 15.01, 13.01], [0.0, 14.32, 14.03], [0.0, 12.15, 14.03], [3.54, 11.46, 16.07], [3.54, 15.01, 16.07], [1.77, 14.32, 17.1], [1.77, 12.15, 17.1], [1.77, 11.46, 19.14], [1.77, 15.01, 19.14], [0.0, 14.32, 20.16], [0.0, 12.15, 20.16], [3.54, 11.46, 22.21], [3.54, 15.01, 22.21], [1.77, 14.32, 23.23], [1.77, 12.15, 23.23], [1.77, 11.49, 25.29], [1.77, 15.02, 25.26], [3.54, 14.32, 26.25], [3.54, 12.15, 26.3], [3.53, 11.52, 28.4], [3.54, 15.05, 28.29], [1.77, 14.26, 29.18], [1.76, 12.15, 29.35], [3.47, 14.47, 50.52], [1.7, 16.18, 50.71], [1.7, 16.19, 48.14], [3.47, 14.46, 48.07], [3.47, 14.47, 45.5], [1.7, 16.18, 45.5], [1.7, 16.18, 42.9], [3.47, 14.47, 42.9], [3.47, 14.47, 40.3], [1.7, 16.18, 40.3], [1.7, 16.18, 37.7], [3.47, 14.47, 37.7], [3.47, 14.46, 35.23], [1.71, 16.16, 35.15], [1.74, 17.05, 31.18], [1.77, 14.72, 31.63], [3.47, 11.03, 50.52], [1.7, 12.75, 50.71], [1.7, 12.75, 48.14], [3.47, 11.03, 48.07], [3.47, 11.03, 45.5], [1.7, 12.75, 45.5], [1.7, 12.75, 42.9], [3.47, 11.03, 42.9], [3.47, 11.03, 40.3], [1.7, 12.75, 40.3], [1.7, 12.75, 37.7], [3.47, 11.03, 37.7], [3.47, 11.16, 35.01], [1.7, 12.77, 35.09], [1.72, 12.2, 31.33], [3.49, 11.01, 32.37], [3.47, 7.6, 50.52], [1.7, 9.31, 50.71], [1.7, 9.32, 48.14], [3.47, 7.6, 48.07], [3.47, 7.6, 45.5], [1.7, 9.31, 45.5], [1.7, 9.31, 42.9], [3.47, 7.6, 42.9], [3.47, 7.6, 40.3], [1.7, 9.31, 40.3], [1.7, 9.31, 37.7], [3.47, 7.6, 37.7], [3.47, 7.55, 35.13], [1.7, 9.29, 35.07], [1.71, 9.32, 32.72], [3.49, 7.64, 32.17], [3.47, 4.16, 50.52], [1.7, 5.88, 50.71], [1.7, 5.88, 48.14], [3.47, 4.16, 48.07], [3.47, 4.16, 45.5], [1.7, 5.88, 45.5], [1.7, 5.88, 42.9], [3.47, 4.16, 42.9], [3.47, 4.16, 40.3], [1.7, 5.88, 40.3], [1.7, 5.88, 37.7], [3.47, 4.16, 37.7], [3.47, 4.25, 35.31], [1.7, 5.86, 35.03], [1.71, 6.24, 31.28], [1.9, 3.92, 31.55], [3.47, 0.73, 50.52], [1.7, 2.44, 50.71], [1.7, 2.45, 48.14], [3.47, 0.73, 48.07], [3.47, 0.73, 45.5], [1.7, 2.45, 45.5], [1.7, 2.45, 42.9], [3.47, 0.73, 42.9], [3.47, 0.73, 40.3], [1.7, 2.45, 40.3], [1.7, 2.45, 37.7], [3.47, 0.73, 37.7], [3.48, 0.57, 35.16], [1.7, 2.49, 35.15], [1.72, 2.14, 32.9], [3.5, 0.74, 32.53]], "relaxed_positions_A": [[1.77, 17.0, 7.18], [1.77, 3.54, 6.89], [3.54, 2.88, 7.82], [3.54, 0.72, 7.9], [3.54, 17.16, 10.0], [3.54, 3.56, 9.93], [1.77, 2.89, 10.95], [1.77, 0.71, 10.96], [1.77, 0.01, 13.01], [1.77, 3.57, 13.01], [0.0, 2.87, 14.03], [0.0, 0.7, 14.03], [3.54, 0.01, 16.07], [3.54, 3.57, 16.07], [1.77, 2.87, 17.1], [1.77, 0.7, 17.1], [1.77, 0.01, 19.14], [1.77, 3.57, 19.14], [0.0, 2.87, 20.16], [0.0, 0.7, 20.16], [3.54, 0.01, 22.21], [3.54, 3.57, 22.21], [1.77, 2.87, 23.23], [1.77, 0.7, 23.23], [1.77, 0.02, 25.28], [1.77, 3.57, 25.27], [3.54, 2.87, 26.28], [3.54, 0.71, 26.29], [3.53, 0.04, 28.38], [0.0, 3.55, 28.34], [1.77, 2.76, 29.27], [1.76, 0.67, 29.39], [1.77, 5.55, 7.18], [1.77, 9.26, 6.89], [3.54, 8.6, 7.82], [3.54, 6.45, 7.9], [3.54, 5.71, 10.0], [3.54, 9.28, 9.93], [1.77, 8.61, 10.95], [1.77, 6.44, 10.96], [1.77, 5.73, 13.01], [1.77, 9.29, 13.01], [0.0, 8.6, 14.03], [0.0, 6.43, 14.03], [3.54, 5.73, 16.07], [3.54, 9.29, 16.07], [1.77, 8.6, 17.1], [1.77, 6.43, 17.1], [1.77, 5.73, 19.14], [1.77, 9.29, 19.14], [0.0, 8.6, 20.16], [0.0, 6.43, 20.16], [3.54, 5.73, 22.21], [3.54, 9.29, 22.21], [1.77, 8.6, 23.23], [1.77, 6.43, 23.23], [1.76, 5.74, 25.28], [1.77, 9.3, 25.27], [3.54, 8.58, 26.23], [3.53, 6.42, 26.31], [3.53, 5.71, 28.4], [3.53, 9.34, 28.31], [1.76, 8.47, 29.05], [1.76, 6.44, 29.34], [1.77, 11.27, 7.18], [1.77, 14.98, 6.89], [3.54, 14.33, 7.82], [3.54, 12.17, 7.9], [3.54, 11.44, 10.0], [3.54, 15.0, 9.93], [1.77, 14.33, 10.95], [1.77, 12.16, 10.96], [1.77, 11.46, 13.01], [1.77, 15.01, 13.01], [0.0, 14.32, 14.03], [0.0, 12.15, 14.03], [3.54, 11.46, 16.07], [3.54, 15.01, 16.07], [1.77, 14.32, 17.1], [1.77, 12.15, 17.1], [1.77, 11.46, 19.14], [1.77, 15.01, 19.14], [0.0, 14.32, 20.16], [0.0, 12.15, 20.16], [3.54, 11.46, 22.21], [3.54, 15.01, 22.21], [1.77, 14.32, 23.23], [1.77, 12.15, 23.23], [1.77, 11.48, 25.29], [1.77, 15.02, 25.26], [3.54, 14.32, 26.25], [3.54, 12.16, 26.29], [3.53, 11.52, 28.4], [3.53, 15.05, 28.29], [1.76, 14.25, 29.18], [1.76, 12.15, 29.36], [3.49, 14.46, 50.56], [1.72, 16.17, 50.75], [1.72, 16.18, 48.17], [3.49, 14.45, 48.1], [3.49, 14.46, 45.54], [1.72, 16.17, 45.54], [1.72, 16.17, 42.94], [3.49, 14.46, 42.94], [3.49, 14.46, 40.34], [1.72, 16.17, 40.34], [1.72, 16.17, 37.74], [3.49, 14.46, 37.74], [3.48, 14.45, 35.24], [1.72, 16.15, 35.19], [1.74, 17.04, 31.19], [1.75, 14.71, 31.65], [3.49, 11.02, 50.56], [1.72, 12.74, 50.75], [1.72, 12.74, 48.17], [3.49, 11.02, 48.1], [3.49, 11.02, 45.54], [1.72, 12.74, 45.54], [1.72, 12.74, 42.94], [3.49, 11.02, 42.94], [3.49, 11.02, 40.34], [1.72, 12.74, 40.34], [1.72, 12.74, 37.74], [3.49, 11.02, 37.74], [3.49, 11.14, 35.01], [1.72, 12.77, 35.12], [1.74, 12.21, 31.33], [3.5, 11.0, 32.38], [3.49, 7.59, 50.56], [1.72, 9.3, 50.75], [1.72, 9.31, 48.17], [3.49, 7.59, 48.1], [3.49, 7.59, 45.54], [1.72, 9.31, 45.54], [1.72, 9.31, 42.94], [3.49, 7.59, 42.94], [3.49, 7.59, 40.34], [1.72, 9.31, 40.34], [1.72, 9.31, 37.74], [3.49, 7.59, 37.74], [3.48, 7.54, 35.08], [1.72, 9.29, 35.08], [1.72, 9.31, 32.73], [3.5, 7.61, 32.23], [3.49, 4.16, 50.56], [1.72, 5.87, 50.75], [1.72, 5.87, 48.17], [3.49, 4.15, 48.1], [3.49, 4.15, 45.54], [1.72, 5.87, 45.54], [1.72, 5.87, 42.94], [3.49, 4.15, 42.94], [3.49, 4.15, 40.34], [1.72, 5.87, 40.34], [1.72, 5.87, 37.74], [3.49, 4.15, 37.74], [3.48, 4.23, 35.33], [1.71, 5.85, 35.08], [1.73, 6.24, 31.28], [1.89, 3.92, 31.56], [3.49, 0.72, 50.56], [1.72, 2.43, 50.75], [1.72, 2.44, 48.17], [3.49, 0.72, 48.1], [3.49, 0.72, 45.54], [1.72, 2.44, 45.54], [1.72, 2.44, 42.94], [3.49, 0.72, 42.94], [3.49, 0.72, 40.34], [1.72, 2.44, 40.34], [1.72, 2.44, 37.74], [3.49, 0.72, 37.74], [3.49, 0.57, 35.15], [1.71, 2.48, 35.17], [1.73, 2.15, 32.91], [3.51, 0.73, 32.56]], "largest_force_eV_per_A": 0.037}, "notes_on_the_results": {"warnings": ["r²SCAN all but closes InN's gap, so its edges are less sure.", "The joined cell has rearranged, moving an atom of Cl in LiCl by 2.0 Å, and another search could end elsewhere.", "The crystals have begun to react or mix, and the values include that. These atoms have lost at least half of their shortest bonds to their own crystal, and are bonded to the other: 2 Cl of LiCl (from Li to In)."]}, "run_times": ["structure search with the learned potential PET-MAD and D3 (176 atoms): 317 s on 16 vCPUs (AMD EPYC).", "r²SCAN+rVV10 potentials and edges of a bulk crystal in our DFT code, 2 runs (2 to 4 atoms): 4 to 7 s each on 16 vCPUs (AMD EPYC).", "HSE06 band edges of a bulk crystal in our DFT code, 2 runs (2 to 4 atoms): 4 to 6 s each on 16 vCPUs (AMD EPYC).", "r²SCAN+rVV10 relaxation of a slab in our DFT code, 3 runs (80 to 176 atoms): 31 to 595 s each on 16 vCPUs (AMD EPYC).", "r²SCAN+rVV10 single point of a slab in our DFT code, 3 runs (80 to 176 atoms): 38 to 173 s each on 16 vCPUs (AMD EPYC)."]}